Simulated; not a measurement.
{"formula": "Sr3Au8In3", "space_group": "C2/m", "property": "orbital make-up of the electronic states", "method": {"name": "r²SCAN, with Löwdin's projections of the states", "program": "our DFT code", "known_error": "In our tests on 61 crystals, our DFT code and VASP agreed within 0.05 eV on a centre and 1 point on a share nine times in ten, but another choice of orbitals often changes a share by 10 to 60% of itself, and typically moves a centre by 0.1 eV, or by 0.3 for an early metal's d and 0.7 for a metal's p."}, "notes": ["Our DFT code projects the states on free atoms' orbitals, made orthogonal by Löwdin's method, and our own script averages over energy, so counts and shares are approximate.", "A shell's centre is the mean energy of the middle 80% of its filled states, over all its element's atoms, and its marks are the means around their 10% and 90% points. Its count includes its share of the bonds, so a formally empty shell has one too.", "Energies are from the Fermi level, and states are counted down to −12 eV, or −17 for In 5s and In 5p. A shell may have gaps between its marks, so its centre is a mean and needn't be a level. Weight in a distant band can pull a mark far out, and the centre too.", "Densities of states are of both spins, and are converged to about 5%, except beside narrow peaks and in dips. Those at the Fermi level are averaged over about 0.1 eV, so beside a steep edge they take in its tail.", "The rest of the states lies in shells that aren't named, such as most elements' outer s, or in no orbital, as between the atoms. Most metals' empty p shells aren't projected on, so their neighbours' counts and shares take in part of that weight.", "The empty d shell of Sr is projected on for the shares, and not for the counts.", "The d shell of Sr is wide enough to take in part of the neighbours' states, so its weight at the Fermi level can be too high.", "These states are calculated without spin–orbit coupling, which would split Au 5d and In 5p."], "values": {"filled_shells": {"Au 5d": {"electrons_per_atom": 9.7, "centre_eV": -4.63, "lower_mark_eV": -5.9, "upper_mark_eV": -3.3}, "In 5s": {"electrons_per_atom": 1.4, "centre_eV": -5.78, "lower_mark_eV": -8.4, "upper_mark_eV": -1.2}, "In 5p": {"electrons_per_atom": 2.5, "centre_eV": -3.09, "lower_mark_eV": -6.5, "upper_mark_eV": -0.3}}, "states_at_the_fermi_level_per_eV_per_atom": 0.41, "mean_states_per_eV_per_atom_in_ranges_from_the_fermi_level": {"−1.5 to 0 eV": 0.32, "−0.3 to 0 eV": 0.4, "0 to 0.3 eV": 0.39, "0 to 1.5 eV": 0.38}, "shares_at_the_fermi_level_percent": {"In 5p": 36, "Sr 4d": 22, "Au 5d": 11, "In 5s": 4, "the rest": 27}, "states_at_the_fermi_level_per_eV_per_atom_of_its_element": {"Sr 4d": 0.43, "Au 5d": 0.077, "In 5s": 0.083, "In 5p": 0.68}}, "structure": {"cell": {"a": 17.148, "b": 4.577, "c": 9.786, "beta": 120.28}, "sites": [["Sr", "2a", 0, 0, 0], ["Sr", "4i", 0.301, 0, 0.3546], ["Au", "4i", 0.112, 0, 0.3737], ["Au", "4i", 0.1319, 0, 0.8235], ["Au", "4i", 0.3567, 0, 0.7505], ["Au", "4i", 0.4881, 0, 0.2963], ["In", "2c", 0, 0, 0.5], ["In", "4i", 0.32, 0, 0.9888]], "relaxed_in": "r²SCAN", "starting_structure": "a guess, made by putting other elements into another crystal's structure, and relaxing or resizing it with learned potentials"}, "ground_state": {"method": "r²SCAN", "program": "our DFT code", "energy_above_hull_meV_per_atom": 2, "magnetic_order": "none"}, "notes_on_the_results": {"notes": ["Within 1.5 eV of the Fermi level the density of states, per eV and atom and averaged over about 0.1 eV, is highest (0.46) at the upper end of that range. Within 1.5 eV of the Fermi level it is lowest (0.22) at −1.15 eV."]}, "run_times": {"this_property": ["Our DFT code, r²SCAN single point with density of states, 2 runs (14 atoms, 9×9×9 k-mesh, 16×16×16 k-mesh for the density of states): 3.5 to 4.2 min each on 16 vCPUs (AMD EPYC).", "Of these, the runs added for the analysis of the shells (methods run: r²SCAN) used 68 vCPU-minutes.", "Of these, the runs added for the analysis of the Fermi level (methods run: r²SCAN) used 55 vCPU-minutes.", "A calculation may also rest on runs that weren't added for it."]}}